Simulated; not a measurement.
{"formula": "TaPdPt", "space_group": "Ama2", "property": "orbital make-up of the electronic states", "method": {"name": "r²SCAN, with Löwdin's projections of the states", "program": "our DFT code", "known_error": "In our tests on 61 crystals, our DFT code and VASP agreed within 0.05 eV on a centre and 1 point on a share nine times in ten, but another choice of orbitals often changes a share by 10 to 60% of itself, and typically moves a centre by 0.1 eV, or by 0.3 for an early metal's d and 0.7 for a metal's p."}, "notes": ["Our DFT code projects the states on free atoms' orbitals, made orthogonal by Löwdin's method, and our own script averages over energy, so counts and shares are approximate.", "A shell's centre is the mean energy of the middle 80% of its filled states, over all its element's atoms, and its marks are the means around their 10% and 90% points. Its count includes its share of the bonds, so a formally empty shell has one too.", "Energies are from the Fermi level, and states are counted down to −12 eV, or −17 for Ta 5d. A shell may have gaps between its marks, so its centre is a mean and needn't be a level. Weight in a distant band can pull a mark far out, and the centre too.", "Densities of states are of both spins, and are converged to about 5%, except beside narrow peaks and in dips. Those at the Fermi level are averaged over about 0.1 eV, so beside a steep edge they take in its tail.", "The rest of the states lies in shells that aren't named, such as most elements' outer s, or in no orbital, as between the atoms. Most metals' empty p shells aren't projected on, so their neighbours' counts and shares take in part of that weight.", "These states are calculated without spin–orbit coupling, which would split Pt 5d and Ta 5d."], "structure": {"cell": {"a": 4.762, "b": 4.778, "c": 8.418}, "sites": [["Ta", "4b", 0.25, 0.238, 0], ["Pd", "4b", 0.25, 0.2307, 0.3324], ["Pt", "4b", 0.25, 0.2302, 0.6569]], "relaxed_in": "r²SCAN", "starting_structure": "a guess, made by putting other elements into another crystal's structure, and relaxing or resizing it with learned potentials"}, "values": {"filled_shells": {"Ta 5d": {"electrons_per_atom": 3.8, "centre_eV": -3.39, "lower_mark_eV": -6.1, "upper_mark_eV": -0.8}, "Pd 4d": {"electrons_per_atom": 9.2, "centre_eV": -3.68, "lower_mark_eV": -5.8, "upper_mark_eV": -1.8}, "Pt 5d": {"electrons_per_atom": 8.9, "centre_eV": -3.99, "lower_mark_eV": -5.9, "upper_mark_eV": -1.8}}, "states_at_the_fermi_level_per_eV_per_atom": 0.38, "mean_states_per_eV_per_atom_in_ranges_from_the_fermi_level": {"−1.5 to 0 eV": 0.53, "−0.3 to 0 eV": 0.35, "0 to 0.3 eV": 0.44, "0 to 1.5 eV": 0.56}, "shares_at_the_fermi_level_percent": {"Ta 5d": 54, "Pt 5d": 12, "Pd 4d": 10, "the rest": 24}, "states_at_the_fermi_level_per_eV_per_atom_of_its_element": {"Ta 5d": 0.61, "Pd 4d": 0.11, "Pt 5d": 0.14}}, "ground_state": {"method": "r²SCAN", "program": "our DFT code", "energy_above_hull_meV_per_atom": 0, "magnetic_order": "none"}, "notes_on_the_results": {"notes": ["Within 1.5 eV of the Fermi level the density of states, per eV and atom and averaged over about 0.1 eV, is highest (1.41) at the lower end of that range. Within 1.5 eV of the Fermi level it is lowest (0.29) at −0.55 eV."]}, "run_times": {"this_property": ["Our DFT code, r²SCAN single point with density of states (6 atoms, 648 k-points, 3,584-point k-mesh for the density of states): 33 s on 16 vCPUs (AMD EPYC)."]}}